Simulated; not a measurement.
{"property": "nucleation of a metal on a surface: a small cluster, flat against heaped", "metal": "Cu", "atoms": 4, "substrate": "monolayer MoTe₂", "series": ["Cu clusters on monolayer MoTe₂, by the number of atoms", "Clusters of 4 atoms on monolayer MoTe₂, by the metal", "Clusters of 4 Cu atoms, by the substrate"], "slab": "It's one free-standing layer. Its cell has 48 atoms.", "method": "Plane-wave PAW DFT, with a dipole correction, a 2×2 k-mesh and 0.03 eV of Gaussian smearing, from which the energies are extrapolated to none. r²SCAN+rVV10 (cutoff 450 eV) chose the structures. PBEsol (420 eV) and rev-vdW-DF2 (420 eV) relaxed those again wherever they give a value, with no wider search. Each of these has its own lattice constant. HSE06+D3(BJ) (420 eV) gives single points on r²SCAN+rVV10's structures. In the DFT code each final energy had a search for lower electronic states with collinear spins, which doesn't try every magnetic order. There is no spin–orbit, zero-point or thermal term, and no vibrations were calculated. The free atom is in each method's lowest state, which needn't be the real atom's.", "search": "The learned potentials PET-MAD-S v1.6.0 and PET-OMat-S v1.0.0 (with D3) and a third one relaxed 450 random, grown and altered starts, and any that split or came within 4.3 Å of its periodic image was dropped. r²SCAN+rVV10 at 450 eV on a 1×1 k-mesh shifted off Γ began to relax 17 of their low structures, and went on with 8, of which 2 had the full settings. A potential also chose some of the relaxations' steps, but every structure here ends on DFT's own forces (at most 0.06 eV/Å, or 0.08 in the other relaxed methods).", "definitions": "A cluster is heaped if an atom sits on top of others, or stands over 1.2 Å above one and clearly further from the slab, so an upright one counts. Any other is called flat, and can be tilted, puckered or even three-dimensional. Either may be a saddle. One under which a bond of the slab has parted counts apart, as reacted. Reactions, alloying and defects weren't searched for. But for their difference, the energies are of the lower of flat and heaped, and a positive binding is a gain.", "known_errors": "This method missed our own marks against measurements. In r²SCAN+rVV10, dimers' binding on metals had a median error of 47% (0.09 eV; always guessing the measured median gives 34%), too strong in 6 of 14, with the right sign in 10 of 11 changes over 0.1 eV. Lone atoms' binding, nearly all on metals, had a median error of 26% (0.53 eV; always guessing the measured median gives 15%), too strong in 21 of 26, with the right sign in 48 of 62 changes over 0.1 eV. Whether the flat cluster of six is the lower gave the observed wetting in 50 of 59 pairs, and wrongly said 'wets' in 9 and 'does not wet' in 0, while guessing that metals alone are wetted gets 50. No nitride, silica or passivated face was among these. A search of twice the effort from another seed, on 25 random pairs of this sort, ended over 0.1 eV lower for 8 of 129 structures and as much higher for 1 (by at most 1.2 eV, or 11% of that one's binding against free atoms). It found 6 forms that the first hadn't, and missed 3. With a denser mesh (and a metal one layer thicker) or a wider sheet, the binding per atom of 12 clusters of four against free atoms moved by at most 0.09 eV (2%). Heaped less flat moved by at most 0.11 eV (10% of its mean size), but for one case whose new search missed the lowest heap, by 2.0 eV.", "energies_eV": {"heaped less flat, for the whole cluster (positive if flat is lower)": {"r²SCAN+rVV10": 0.03, "PBEsol": -0.1, "rev-vdW-DF2": 0.04, "HSE06+D3(BJ)": 0.05}, "binding per atom, against lone adatoms": {"r²SCAN+rVV10": 0.61, "PBEsol": 0.66, "rev-vdW-DF2": 0.71, "HSE06+D3(BJ)": 0.47}, "binding of the last atom, against a lone adatom": {"r²SCAN+rVV10": 1.0, "PBEsol": 1.07, "rev-vdW-DF2": 1.1}, "energy per atom over the bulk metal": {"r²SCAN+rVV10": 1.77, "PBEsol": 1.67, "rev-vdW-DF2": 1.53}, "binding per atom, against free atoms": {"r²SCAN+rVV10": 2.37, "PBEsol": 2.41, "rev-vdW-DF2": 2.07, "HSE06+D3(BJ)": 2.09}, "binding against two clusters, of 2 and 2 atoms": {"r²SCAN+rVV10": 1.37, "PBEsol": 1.24, "rev-vdW-DF2": 1.24, "HSE06+D3(BJ)": 1.23}}, "agreement_on_the_sign": {"heaped less flat, for the whole cluster (positive if flat is lower)": "too close to tell, as a value is within 0.05 eV of zero", "binding per atom, against lone adatoms": "all 4 methods agree"}, "structures_in_r²SCAN+rVV10": {"surface_cell_ang": [[14.16, 0.0], [7.08, 12.26]], "flat": {"shape": "planar", "raised_atoms": 0, "distances_between_neighbours_ang": [2.27, 2.36, 2.36, 2.36, 2.36], "each_atom's_nearest_in_the_slab_ang": ["Te 2.50", "Te 2.56", "Te 2.54", "Te 2.50"], "heights_over_the_clean_slab's_highest_atom_but_H_ang": [2.41, 2.35, 2.32, 2.42], "largest_move_of_a_slab_atom_but_H_ang": 0.06, "bader_charge_e": 0.1, "atoms'_Hirshfeld_moments_muB": [0.0, 0.0, 0.0, 0.0], "moment_of_the_cell_muB": 0.0, "highest_filled_and_lowest_empty_level_on_the_mesh_from_the_vacuum_eV": [-4.45, -3.83], "binding_within_the_cluster_lifted_off_and_frozen_eV": 6.76, "binding_of_that_frozen_cluster_to_the_slab_eV": 2.7, "distance_to_its_periodic_image_ang": 10.8, "atoms_from_its_middle_ang": ["Cu -0.57 0.98 0.04", "Cu -1.79 -1.03 -0.03", "Cu 1.79 1.03 -0.05", "Cu 0.57 -0.98 0.04"], "nearest_slab_atoms_ang": ["Te -0.91 1.59 -2.36", "Te 0.91 -1.56 -2.36", "Te 2.69 1.57 -2.37", "Te -2.69 -1.55 -2.37"]}, "heaped": {"shape": "three-dimensional", "raised_atoms": 1, "distances_between_neighbours_ang": [2.28, 2.38, 2.38, 2.41, 2.41], "each_atom's_nearest_in_the_slab_ang": ["Te 2.63, Te 2.96", "Te 2.54, Te 2.54, Te 2.55", "Te 2.63, Te 2.96", "Te 3.57"], "heights_over_the_clean_slab's_highest_atom_but_H_ang": [2.01, 1.32, 2.02, 3.37], "largest_move_of_a_slab_atom_but_H_ang": 0.19, "bader_charge_e": 0.17, "atoms'_Hirshfeld_moments_muB": [0.0, 0.0, 0.0, 0.0], "moment_of_the_cell_muB": 0.0, "highest_filled_and_lowest_empty_level_on_the_mesh_from_the_vacuum_eV": [-4.18, -3.73], "binding_within_the_cluster_lifted_off_and_frozen_eV": 6.47, "binding_of_that_frozen_cluster_to_the_slab_eV": 2.96, "distance_to_its_periodic_image_ang": 10.3, "atoms_from_its_middle_ang": ["Cu 1.29 -1.51 -0.17", "Cu -0.76 -0.43 -0.86", "Cu -0.65 1.87 -0.16", "Cu 0.12 0.07 1.19"], "nearest_slab_atoms_ang": ["Te -2.71 0.60 -2.12", "Te 1.13 0.65 -2.18", "Te -0.84 -2.65 -2.12", "Te 2.73 -2.48 -2.13", "Te -0.79 3.61 -2.13", "Mo -0.81 -0.47 -3.83"]}}, "states_in_HSE06+D3(BJ)": {"flat": {"moment_of_the_cell_muB": 0.0, "highest_filled_and_lowest_empty_level_on_the_mesh_from_the_vacuum_eV": [-4.39, -3.59]}, "heaped": {"moment_of_the_cell_muB": 0.0, "highest_filled_and_lowest_empty_level_on_the_mesh_from_the_vacuum_eV": [-4.08, -3.48]}, "clean slab": {"band_edges_from_the_vacuum_on_a_3x3_mesh_through_Gamma_eV": [-5.21, -3.7]}, "D3's_part_of_heaped_less_flat_which_can_jump_with_coordination_eV": -0.08}, "lone_adatom": {"binding_against_the_free_atom_eV": {"r²SCAN+rVV10": 1.75, "PBEsol": 1.75, "rev-vdW-DF2": 1.35, "HSE06+D3(BJ)": 1.62}, "in_r²SCAN+rVV10": {"each_atom's_nearest_in_the_slab_ang": ["Te 2.47, Te 2.47, Te 2.47"], "heights_over_the_clean_slab's_highest_atom_but_H_ang": [1.22], "largest_move_of_a_slab_atom_but_H_ang": 0.13, "bader_charge_e": 0.14, "atoms'_Hirshfeld_moments_muB": [0.2], "moment_of_the_cell_muB": 1.0, "highest_filled_and_lowest_empty_level_on_the_mesh_from_the_vacuum_eV": [-4.09, -3.74]}}, "free_atom's_unpaired_electrons": {"r²SCAN+rVV10": 1.0, "PBEsol": 1.0, "rev-vdW-DF2": 1.0, "HSE06+D3(BJ)": 1.0}, "bulk_metal_cohesive_energy_eV": {"r²SCAN+rVV10": 4.14, "PBEsol": 4.08, "rev-vdW-DF2": 3.6}, "clean_slab_in_r²SCAN+rVV10": {"band_edges_from_the_vacuum_on_a_3x3_mesh_through_Gamma_eV": [-5.07, -3.9]}, "other_runs": "Those of the lone adatom, the clean slab and the other references are in this pair's record of two atoms, and each smaller cluster's in its own.", "run_times": ["relaxations with a learned potential, and not DFT, 5 runs (52 atoms): 1 to 15 s each on one shared H100.", "search for a cluster's structures on the learned potential PET-MAD-S v1.6.0 (52 atoms): 234 s on 8 vCPUs (Intel Xeon).", "search for a cluster's structures on the learned potential PET-OMat-S v1.0.0 (52 atoms): 117 s on 8 vCPUs (Intel Xeon).", "r²SCAN+rVV10 points of a first look at a cluster, in the DFT code, 8 runs (52 atoms): 176 to 436 s each on 8 vCPUs (AMD EPYC 9755, Intel Xeon).", "r²SCAN+rVV10 points of a first look at a cluster (first steps chosen on PET-MAD-S v1.6.0, corrected to them), in the DFT code, 5 runs (52 atoms): 142 to 855 s each on 8 vCPUs (AMD EPYC, AMD EPYC 9755, Intel Xeon).", "r²SCAN+rVV10 points of a first look at a cluster (first steps chosen on PET-OMat-S v1.0.0, corrected to them), in the DFT code, 4 runs (52 atoms): 182 to 279 s each on 8 vCPUs (AMD EPYC, AMD EPYC 9755, Intel Xeon).", "r²SCAN+rVV10 points that relax a cluster (first steps chosen on PET-MAD-S v1.6.0, corrected to them), in the DFT code, 4 runs (52 atoms): 42 to 166 s each on 8 vCPUs (AMD EPYC, Intel Xeon).", "r²SCAN+rVV10 points that relax a cluster (first steps chosen on PET-OMat-S v1.0.0, corrected to them), in the DFT code, 2 runs (52 atoms): 159 to 429 s each on 8 vCPUs (AMD EPYC, Intel Xeon).", "r²SCAN+rVV10 points that relax a cluster, in the DFT code (52 atoms): 215 s on 8 vCPUs (Intel Xeon).", "r²SCAN+rVV10 points that relax a cluster, with the search for lower states (first steps chosen on PET-MAD-S v1.6.0, corrected to them), in the DFT code, 2 runs (52 atoms): 374 to 647 s each on 16 vCPUs (AMD EPYC, Intel Xeon).", "PBEsol points that relax a cluster, with the search for lower states (first steps chosen on PET-MAD-S v1.6.0, corrected to them), in the DFT code, 2 runs (52 atoms): 425 to 707 s each on 16 vCPUs (Intel Xeon).", "rev-vdW-DF2 points that relax a cluster, with the search for lower states (first steps chosen on PET-MAD-S v1.6.0, corrected to them), in the DFT code, 2 runs (52 atoms): 195 to 214 s each on 16 vCPUs (AMD EPYC).", "HSE06+D3(BJ) single point of a cluster on its slab, with the search for lower states, in the DFT code, 2 runs (52 atoms): 2,600 to 4,184 s each on 32 vCPUs (AMD EPYC 9755, Intel Xeon).", "r²SCAN+rVV10 single points of a cluster lifted off its slab, with the search for lower states, in the DFT code, 2 runs (4 atoms): 83 to 89 s each on 8 vCPUs (AMD EPYC 9755)."]}